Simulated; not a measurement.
{"series": "Thermal ALD from Ru3(CO)12 and Al(CH3)3", "what_changes": "the film or its face", "about": "These values are gathered from the members' own records, and the series may have further members that aren't given here. A pair of members is compared in the methods that have both. The methods disagree on it if two put it in opposite orders, each by more than any stated margin, and it's otherwise too close to tell if one is within that margin. Signs are counted likewise. A percentage is null where the mean size is within the margin. Agreement between methods doesn't show that they're right.", "quantities": [{"quantity": "the lowest temperature at which the precursor by itself goes on depositing its metal, or a carbide, nitride, oxide or phosphide of it, in K", "methods_and_checks": ["Our own mean-field simulations of thermal ALD on one face of the film, every 25 °C from 50 to 650 °C, with rate constants from plane-wave DFT: rev-vdW-DF2's structures and vibrations, and each functional's single points. Doses are 10 Pa of the precursor for 2 s and 100 Pa of each co-reactant for 10 s. optB88-vdW is close kin to rev-vdW-DF2, and RPBE has no dispersion, which can give a molecule a false barrier to landing. The model has only the film's own surface and buries free carbon only where a quantity says so, so it can miss the decomposition that ends a real window. It assumes that by-products never return, so that an uphill cycle can run, that a dose of Si or B limits itself, and that just one layer of a compound film can react in a cycle, and mixes freely. It also assumes that H and a co-reactant's own species don't crowd the precursor's, though in DFT's layers they do. Many windows rest on that, so a note gives rev-vdW-DF2's value with shared crowding where it differs. Each cycle has its own list of steps, whose choice can change a carbon-bearing precursor's growth hundreds of times, and decide whether there is any. A full layer can jam, since a step's products need their whole size in it, which can give a false lack of growth. Growth can be very sensitive to those sizes: making one residue 7% smaller cut one cycle's a hundredfold, and giving fragments that differ only in H their own sizes, in place of one, moved some onsets by over 200 K, in several functionals alike. Growth counts as the film's where it's near its composition, the precursor doesn't go on depositing with its residues, and no one foreign solid stays favoured, with over one atom a nm² of its foreign elements on the face, through all the doses (in unlimited growth, the precursor's) of the last cycle, or of most of the last ones where they swing. One usually is after some dose, so a real film may be impure. Growth doesn't count as self-limited where a longer dose of the precursor, or of a co-reactant with Al or Zn, was found to raise the deposit steeply, to several layers. All four functionals put every checked deposition from a halide, a carbonyl or RuO4 too far uphill, by about half of its enthalpy's mean size, so a lack of growth, or etching, may be false even where they agree. This model missed our pass mark against published processes (70% of each outcome right, and temperatures within 50 K, better than guessing their median and 75% in order). So did an earlier version, whose cases guided its changes. It ran at its own doses, on flat faces, and is fitted to no case, but wasn't built blind to any. Growth counted, self-limited or not, at any temperature that the paper tried, unless one foreign solid stayed favoured. The figures are rev-vdW-DF2's. Its new cases are too few for a pass. Of 6 processes that grew the metal, it grew it in 3, but all of those are just old cases with one more dose. In 6 that grew an oxide or a nitride, it grew no metal, but nothing else either. For 7 precursors, its temperatures of decomposition were a mean 219 K from the published ones (42% of the absolute temperature; +162 K with its sign), or 120 K (23%; +40 K) if their carbon can become graphite, against 85 K for guessing their median. Many of the published ones are only upper bounds, and one is disputed. On the old cases, which are no test of the changes, it grew the metal in 19 of the 24 that did (RPBE in 4, and rev-vdW-DF2 in 2 if every adsorbate crowds every other), and wrongly in 3 of the 11 that didn't. It was off by 78 K (16%; +58 K) in 18 lowest reported temperatures of growth, against 47 K for guessing, and by 267 K (50%; +255 K) in 8 of decomposition, or 126 K (24%; +37 K) with graphite, against 86 K. Temperatures outside 50 to 650 °C count as those ends, and without graphite 9 of the 15 precursors didn't decompose below 650 °C. Most of the processes that grew the metal burn the ligands of Ru, Rh or Ir, and none confirms the model's growth from a chloride, or of a silicide or an aluminide. The model also missed our pass mark on published processes for Co, Cu, Ni, Pt, W and four nitrides, with no silicide or aluminide among them. They were listed beforehand, but the model was then changed after runs on closely related cycles, and a few weren't calculated. In rev-vdW-DF2 it grew the metal in 13 of 15 that did (7 if every adsorbate crowds every other, and 4 in RPBE), though two of those were only a Cu precursor's own decomposition. The count stayed at 13 until more of nitrogen's steps were added, which made it 14, but that came after these results had been seen, so the gain is no test. It grew the metal in just 2 of 12 more that had been set aside as poorer tests. It grew a conducting nitride in 2 of 10 that did, and only from 450 °C. Of 28 that gave an oxide, another nitride or nothing, it wrongly grew the conductor in 11 (4 with that crowding), and nothing in 14. With O₂ or O₃ as the only co-reactant, all 12 processes of Co, Cu, Ni and W really gave oxides, but it gave the metal in 7. It was off by a mean 122 K (23% of the absolute temperature; +89 K with its sign) in 11 lowest reported temperatures of growth, most of all on the nitrides, against 79 K for guessing their median. In 11 temperatures of decomposition, many only bounds and none on Cu or Ni, it was off by 264 K (51%; +264 K), or 135 K (26%; +84 K) with graphite, against 66 K. Those figures count as 650 °C the 2 that didn't grow below that, and the 7 that didn't decompose (1 with graphite)."], "members": [{"member": "RuAl(100)", "note": "Any metal from the precursor by itself grows at this compound face's rates, though it would soon cover the face, so such growth may be false. The precursor's carbon has no sink in the model's main runs, so any that stays shuts the face, and limits the growth by assumption. A lack of deposition by the precursor alone, or a window's upper end, is therefore no sign that it's stable. In the other limit, if its carbon can also become graphite with no barrier, which may be too easy, the precursor alone first goes on depositing at 425 °C in rev-vdW-DF2. Only bare C atoms and chains become graphite, so any other fragments can jam the face, and delay that by over 100 K.", "rev-vdW-DF2": 698.0, "r²SCAN+rVV10": 773.0, "optB88-vdW": 698.0, "RPBE": 798.0}, {"member": "RuAl(110)", "note": "Perhaps lower in RPBE. Any metal from the precursor by itself grows at this compound face's rates, though it would soon cover the face, so such growth may be false. The precursor's carbon has no sink in the model's main runs, so any that stays shuts the face, and limits the growth by assumption. A lack of deposition by the precursor alone, or a window's upper end, is therefore no sign that it's stable. In the other limit, if its carbon can also become graphite with no barrier, which may be too easy, the precursor alone first goes on depositing at 150 °C in rev-vdW-DF2. Only bare C atoms and chains become graphite, so any other fragments can jam the face, and delay that by over 100 K.", "rev-vdW-DF2": 423.0, "r²SCAN+rVV10": 473.0, "optB88-vdW": 398.0, "RPBE": 323.0}], "agreement": {"margin": 25.0, "all methods but RPBE": {"on_each_member's_sign": {"agree": 2, "disagree": 0}, "on_each_pair's_order": {"agree": 1, "disagree": 0}}, "all methods": {"on_each_member's_sign": {"agree": 2, "disagree": 0}, "on_each_pair's_order": {"agree": 1, "disagree": 0}}, "r²SCAN+rVV10 against rev-vdW-DF2": {"on_each_member's_sign": {"agree": 2, "disagree": 0}, "on_each_pair's_order": {"agree": 1, "disagree": 0}, "mean_difference": 62.5, "mean_absolute_difference_as_percent_of_the_mean_size": 11.2, "mean_absolute_difference_in_changes_between_members_as_percent_of_their_mean_size": 9.1}, "optB88-vdW against rev-vdW-DF2": {"on_each_member's_sign": {"agree": 2, "disagree": 0}, "on_each_pair's_order": {"agree": 1, "disagree": 0}, "mean_difference": -12.5, "mean_absolute_difference_as_percent_of_the_mean_size": 2.2, "mean_absolute_difference_in_changes_between_members_as_percent_of_their_mean_size": 9.1}, "RPBE against rev-vdW-DF2": {"on_each_member's_sign": {"agree": 2, "disagree": 0}, "on_each_pair's_order": {"agree": 1, "disagree": 0}, "mean_difference": 0.0, "mean_absolute_difference_as_percent_of_the_mean_size": 17.8, "mean_absolute_difference_in_changes_between_members_as_percent_of_their_mean_size": 72.7}}}, {"quantity": "the lowest temperature at which the precursor by itself goes on depositing if its carbon can also become graphite with no barrier, in K", "methods_and_checks": ["Our own mean-field simulations of thermal ALD on one face of the film, every 25 °C from 50 to 650 °C, with rate constants from plane-wave DFT: rev-vdW-DF2's structures and vibrations, and each functional's single points. Doses are 10 Pa of the precursor for 2 s and 100 Pa of each co-reactant for 10 s. optB88-vdW is close kin to rev-vdW-DF2, and RPBE has no dispersion, which can give a molecule a false barrier to landing. The model has only the film's own surface and buries free carbon only where a quantity says so, so it can miss the decomposition that ends a real window. It assumes that by-products never return, so that an uphill cycle can run, that a dose of Si or B limits itself, and that just one layer of a compound film can react in a cycle, and mixes freely. It also assumes that H and a co-reactant's own species don't crowd the precursor's, though in DFT's layers they do. Many windows rest on that, so a note gives rev-vdW-DF2's value with shared crowding where it differs. Each cycle has its own list of steps, whose choice can change a carbon-bearing precursor's growth hundreds of times, and decide whether there is any. A full layer can jam, since a step's products need their whole size in it, which can give a false lack of growth. Growth can be very sensitive to those sizes: making one residue 7% smaller cut one cycle's a hundredfold, and giving fragments that differ only in H their own sizes, in place of one, moved some onsets by over 200 K, in several functionals alike. Growth counts as the film's where it's near its composition, the precursor doesn't go on depositing with its residues, and no one foreign solid stays favoured, with over one atom a nm² of its foreign elements on the face, through all the doses (in unlimited growth, the precursor's) of the last cycle, or of most of the last ones where they swing. One usually is after some dose, so a real film may be impure. Growth doesn't count as self-limited where a longer dose of the precursor, or of a co-reactant with Al or Zn, was found to raise the deposit steeply, to several layers. All four functionals put every checked deposition from a halide, a carbonyl or RuO4 too far uphill, by about half of its enthalpy's mean size, so a lack of growth, or etching, may be false even where they agree. This model missed our pass mark against published processes (70% of each outcome right, and temperatures within 50 K, better than guessing their median and 75% in order). So did an earlier version, whose cases guided its changes. It ran at its own doses, on flat faces, and is fitted to no case, but wasn't built blind to any. Growth counted, self-limited or not, at any temperature that the paper tried, unless one foreign solid stayed favoured. The figures are rev-vdW-DF2's. Its new cases are too few for a pass. Of 6 processes that grew the metal, it grew it in 3, but all of those are just old cases with one more dose. In 6 that grew an oxide or a nitride, it grew no metal, but nothing else either. For 7 precursors, its temperatures of decomposition were a mean 219 K from the published ones (42% of the absolute temperature; +162 K with its sign), or 120 K (23%; +40 K) if their carbon can become graphite, against 85 K for guessing their median. Many of the published ones are only upper bounds, and one is disputed. On the old cases, which are no test of the changes, it grew the metal in 19 of the 24 that did (RPBE in 4, and rev-vdW-DF2 in 2 if every adsorbate crowds every other), and wrongly in 3 of the 11 that didn't. It was off by 78 K (16%; +58 K) in 18 lowest reported temperatures of growth, against 47 K for guessing, and by 267 K (50%; +255 K) in 8 of decomposition, or 126 K (24%; +37 K) with graphite, against 86 K. Temperatures outside 50 to 650 °C count as those ends, and without graphite 9 of the 15 precursors didn't decompose below 650 °C. Most of the processes that grew the metal burn the ligands of Ru, Rh or Ir, and none confirms the model's growth from a chloride, or of a silicide or an aluminide. The model also missed our pass mark on published processes for Co, Cu, Ni, Pt, W and four nitrides, with no silicide or aluminide among them. They were listed beforehand, but the model was then changed after runs on closely related cycles, and a few weren't calculated. In rev-vdW-DF2 it grew the metal in 13 of 15 that did (7 if every adsorbate crowds every other, and 4 in RPBE), though two of those were only a Cu precursor's own decomposition. The count stayed at 13 until more of nitrogen's steps were added, which made it 14, but that came after these results had been seen, so the gain is no test. It grew the metal in just 2 of 12 more that had been set aside as poorer tests. It grew a conducting nitride in 2 of 10 that did, and only from 450 °C. Of 28 that gave an oxide, another nitride or nothing, it wrongly grew the conductor in 11 (4 with that crowding), and nothing in 14. With O₂ or O₃ as the only co-reactant, all 12 processes of Co, Cu, Ni and W really gave oxides, but it gave the metal in 7. It was off by a mean 122 K (23% of the absolute temperature; +89 K with its sign) in 11 lowest reported temperatures of growth, most of all on the nitrides, against 79 K for guessing their median. In 11 temperatures of decomposition, many only bounds and none on Cu or Ni, it was off by 264 K (51%; +264 K), or 135 K (26%; +84 K) with graphite, against 66 K. Those figures count as 650 °C the 2 that didn't grow below that, and the 7 that didn't decompose (1 with graphite)."], "members": [{"member": "RuAl(100)", "note": "Any metal from the precursor by itself grows at this compound face's rates, though it would soon cover the face, so such growth may be false. The precursor's carbon has no sink in the model's main runs, so any that stays shuts the face, and limits the growth by assumption. A lack of deposition by the precursor alone, or a window's upper end, is therefore no sign that it's stable. In the other limit, if its carbon can also become graphite with no barrier, which may be too easy, the precursor alone first goes on depositing at 425 °C in rev-vdW-DF2. Only bare C atoms and chains become graphite, so any other fragments can jam the face, and delay that by over 100 K.", "rev-vdW-DF2": 698.0, "r²SCAN+rVV10": 773.0, "optB88-vdW": 698.0, "RPBE": 798.0}, {"member": "RuAl(110)", "note": "Perhaps lower in RPBE. Any metal from the precursor by itself grows at this compound face's rates, though it would soon cover the face, so such growth may be false. The precursor's carbon has no sink in the model's main runs, so any that stays shuts the face, and limits the growth by assumption. A lack of deposition by the precursor alone, or a window's upper end, is therefore no sign that it's stable. In the other limit, if its carbon can also become graphite with no barrier, which may be too easy, the precursor alone first goes on depositing at 150 °C in rev-vdW-DF2. Only bare C atoms and chains become graphite, so any other fragments can jam the face, and delay that by over 100 K.", "rev-vdW-DF2": 423.0, "r²SCAN+rVV10": 473.0, "optB88-vdW": 398.0, "RPBE": 323.0}], "agreement": {"margin": 25.0, "all methods but RPBE": {"on_each_member's_sign": {"agree": 2, "disagree": 0}, "on_each_pair's_order": {"agree": 1, "disagree": 0}}, "all methods": {"on_each_member's_sign": {"agree": 2, "disagree": 0}, "on_each_pair's_order": {"agree": 1, "disagree": 0}}, "r²SCAN+rVV10 against rev-vdW-DF2": {"on_each_member's_sign": {"agree": 2, "disagree": 0}, "on_each_pair's_order": {"agree": 1, "disagree": 0}, "mean_difference": 62.5, "mean_absolute_difference_as_percent_of_the_mean_size": 11.2, "mean_absolute_difference_in_changes_between_members_as_percent_of_their_mean_size": 9.1}, "optB88-vdW against rev-vdW-DF2": {"on_each_member's_sign": {"agree": 2, "disagree": 0}, "on_each_pair's_order": {"agree": 1, "disagree": 0}, "mean_difference": -12.5, "mean_absolute_difference_as_percent_of_the_mean_size": 2.2, "mean_absolute_difference_in_changes_between_members_as_percent_of_their_mean_size": 9.1}, "RPBE against rev-vdW-DF2": {"on_each_member's_sign": {"agree": 2, "disagree": 0}, "on_each_pair's_order": {"agree": 1, "disagree": 0}, "mean_difference": 0.0, "mean_absolute_difference_as_percent_of_the_mean_size": 17.8, "mean_absolute_difference_in_changes_between_members_as_percent_of_their_mean_size": 72.7}}}, {"quantity": "the width of the film's window of self-limited growth up to 400 °C, in K (25 for each temperature in it)", "methods_and_checks": ["Our own mean-field simulations of thermal ALD on one face of the film, every 25 °C from 50 to 650 °C, with rate constants from plane-wave DFT: rev-vdW-DF2's structures and vibrations, and each functional's single points. Doses are 10 Pa of the precursor for 2 s and 100 Pa of each co-reactant for 10 s. optB88-vdW is close kin to rev-vdW-DF2, and RPBE has no dispersion, which can give a molecule a false barrier to landing. The model has only the film's own surface and buries free carbon only where a quantity says so, so it can miss the decomposition that ends a real window. It assumes that by-products never return, so that an uphill cycle can run, that a dose of Si or B limits itself, and that just one layer of a compound film can react in a cycle, and mixes freely. It also assumes that H and a co-reactant's own species don't crowd the precursor's, though in DFT's layers they do. Many windows rest on that, so a note gives rev-vdW-DF2's value with shared crowding where it differs. Each cycle has its own list of steps, whose choice can change a carbon-bearing precursor's growth hundreds of times, and decide whether there is any. A full layer can jam, since a step's products need their whole size in it, which can give a false lack of growth. Growth can be very sensitive to those sizes: making one residue 7% smaller cut one cycle's a hundredfold, and giving fragments that differ only in H their own sizes, in place of one, moved some onsets by over 200 K, in several functionals alike. Growth counts as the film's where it's near its composition, the precursor doesn't go on depositing with its residues, and no one foreign solid stays favoured, with over one atom a nm² of its foreign elements on the face, through all the doses (in unlimited growth, the precursor's) of the last cycle, or of most of the last ones where they swing. One usually is after some dose, so a real film may be impure. Growth doesn't count as self-limited where a longer dose of the precursor, or of a co-reactant with Al or Zn, was found to raise the deposit steeply, to several layers. All four functionals put every checked deposition from a halide, a carbonyl or RuO4 too far uphill, by about half of its enthalpy's mean size, so a lack of growth, or etching, may be false even where they agree. This model missed our pass mark against published processes (70% of each outcome right, and temperatures within 50 K, better than guessing their median and 75% in order). So did an earlier version, whose cases guided its changes. It ran at its own doses, on flat faces, and is fitted to no case, but wasn't built blind to any. Growth counted, self-limited or not, at any temperature that the paper tried, unless one foreign solid stayed favoured. The figures are rev-vdW-DF2's. Its new cases are too few for a pass. Of 6 processes that grew the metal, it grew it in 3, but all of those are just old cases with one more dose. In 6 that grew an oxide or a nitride, it grew no metal, but nothing else either. For 7 precursors, its temperatures of decomposition were a mean 219 K from the published ones (42% of the absolute temperature; +162 K with its sign), or 120 K (23%; +40 K) if their carbon can become graphite, against 85 K for guessing their median. Many of the published ones are only upper bounds, and one is disputed. On the old cases, which are no test of the changes, it grew the metal in 19 of the 24 that did (RPBE in 4, and rev-vdW-DF2 in 2 if every adsorbate crowds every other), and wrongly in 3 of the 11 that didn't. It was off by 78 K (16%; +58 K) in 18 lowest reported temperatures of growth, against 47 K for guessing, and by 267 K (50%; +255 K) in 8 of decomposition, or 126 K (24%; +37 K) with graphite, against 86 K. Temperatures outside 50 to 650 °C count as those ends, and without graphite 9 of the 15 precursors didn't decompose below 650 °C. Most of the processes that grew the metal burn the ligands of Ru, Rh or Ir, and none confirms the model's growth from a chloride, or of a silicide or an aluminide. The model also missed our pass mark on published processes for Co, Cu, Ni, Pt, W and four nitrides, with no silicide or aluminide among them. They were listed beforehand, but the model was then changed after runs on closely related cycles, and a few weren't calculated. In rev-vdW-DF2 it grew the metal in 13 of 15 that did (7 if every adsorbate crowds every other, and 4 in RPBE), though two of those were only a Cu precursor's own decomposition. The count stayed at 13 until more of nitrogen's steps were added, which made it 14, but that came after these results had been seen, so the gain is no test. It grew the metal in just 2 of 12 more that had been set aside as poorer tests. It grew a conducting nitride in 2 of 10 that did, and only from 450 °C. Of 28 that gave an oxide, another nitride or nothing, it wrongly grew the conductor in 11 (4 with that crowding), and nothing in 14. With O₂ or O₃ as the only co-reactant, all 12 processes of Co, Cu, Ni and W really gave oxides, but it gave the metal in 7. It was off by a mean 122 K (23% of the absolute temperature; +89 K with its sign) in 11 lowest reported temperatures of growth, most of all on the nitrides, against 79 K for guessing their median. In 11 temperatures of decomposition, many only bounds and none on Cu or Ni, it was off by 264 K (51%; +264 K), or 135 K (26%; +84 K) with graphite, against 66 K. Those figures count as 650 °C the 2 that didn't grow below that, and the 7 that didn't decompose (1 with graphite)."], "members": [{"member": "RuAl(100)", "note": "Any metal from the precursor by itself grows at this compound face's rates, though it would soon cover the face, so such growth may be false. The precursor's carbon has no sink in the model's main runs, so any that stays shuts the face, and limits the growth by assumption. A lack of deposition by the precursor alone, or a window's upper end, is therefore no sign that it's stable. In the other limit, if its carbon can also become graphite with no barrier, which may be too easy, the precursor alone first goes on depositing at 425 °C in rev-vdW-DF2. Only bare C atoms and chains become graphite, so any other fragments can jam the face, and delay that by over 100 K.", "rev-vdW-DF2": 0.0, "r²SCAN+rVV10": 0.0, "optB88-vdW": 0.0, "RPBE": 0.0}, {"member": "RuAl(110)", "note": "Any metal from the precursor by itself grows at this compound face's rates, though it would soon cover the face, so such growth may be false. The precursor's carbon has no sink in the model's main runs, so any that stays shuts the face, and limits the growth by assumption. A lack of deposition by the precursor alone, or a window's upper end, is therefore no sign that it's stable. In the other limit, if its carbon can also become graphite with no barrier, which may be too easy, the precursor alone first goes on depositing at 150 °C in rev-vdW-DF2. Only bare C atoms and chains become graphite, so any other fragments can jam the face, and delay that by over 100 K. At 300 °C in optB88-vdW the cycles don't settle, but swing, and their mean is given. Such swings need the model's uniform layer, and may not be real.", "rev-vdW-DF2": 0.0, "r²SCAN+rVV10": 0.0, "optB88-vdW": 0.0, "RPBE": 0.0}], "agreement": {"margin": 25.0, "all methods but RPBE": {"on_each_member's_sign": {"agree": 0, "disagree": 0, "too_close_to_tell": 2}, "on_each_pair's_order": {"agree": 0, "disagree": 0, "too_close_to_tell": 1}}, "all methods": {"on_each_member's_sign": {"agree": 0, "disagree": 0, "too_close_to_tell": 2}, "on_each_pair's_order": {"agree": 0, "disagree": 0, "too_close_to_tell": 1}}, "r²SCAN+rVV10 against rev-vdW-DF2": {"on_each_member's_sign": {"agree": 0, "disagree": 0, "too_close_to_tell": 2}, "on_each_pair's_order": {"agree": 0, "disagree": 0, "too_close_to_tell": 1}, "mean_difference": 0.0, "mean_absolute_difference_as_percent_of_the_mean_size": null, "mean_absolute_difference_in_changes_between_members_as_percent_of_their_mean_size": null}, "optB88-vdW against rev-vdW-DF2": {"on_each_member's_sign": {"agree": 0, "disagree": 0, "too_close_to_tell": 2}, "on_each_pair's_order": {"agree": 0, "disagree": 0, "too_close_to_tell": 1}, "mean_difference": 0.0, "mean_absolute_difference_as_percent_of_the_mean_size": null, "mean_absolute_difference_in_changes_between_members_as_percent_of_their_mean_size": null}, "RPBE against rev-vdW-DF2": {"on_each_member's_sign": {"agree": 0, "disagree": 0, "too_close_to_tell": 2}, "on_each_pair's_order": {"agree": 0, "disagree": 0, "too_close_to_tell": 1}, "mean_difference": 0.0, "mean_absolute_difference_as_percent_of_the_mean_size": null, "mean_absolute_difference_in_changes_between_members_as_percent_of_their_mean_size": null}}}]}